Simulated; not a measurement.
{"title": "Ordered monolayers of R–COOH (R = butyl) on bare α-Al₂O₃(0001)", "method": "Plane-wave PAW DFT in VASP 6.6.1, at 0 K with no vibrations. rev-vdW-DF2 relaxed the structures, and r²SCAN+rVV10, optB88-vdW and BEEF-vdW are single points on those. The three vdW-DFs use VASP's recommended PAW datasets at 500 eV, and r²SCAN+rVV10 harder ones at 600 eV. The single points have real-space projectors, a dipole correction and on a metal a finer mesh of k-points than the relaxations. Smearing is Gaussian, of 0.15 eV on a metal and otherwise 0.03, and energies are extrapolated to none. At each density, rigid molecules with extended chains were packed from random starts, the learned potential PET-MAD-S with D3 relaxed and varied the best of those, and DFT relaxed the lowest few. The free molecule is the lowest of up to four conformers, with its chain extended. A second search on the potential began from the lowest arrangements of the heads and their protons that it had found with ethyl tails.", "known_errors": "This kind of calculation missed our marks against measured monolayers, each of which was compared at its measured density, or else at the one with the lowest energy per molecule. For 33 layers the change of work function was off by 0.5 to 0.6 eV (69 to 87%, by the functional), mostly too negative, which is about as poor as guessing one value. Only 8 of those were measured from a clean face, and there rev-vdW-DF2 was off by 0.4 eV (56%). The tilts of 22 were off by 23° (109%), mostly too large. The thicknesses of 13 were off by 18%, and the densities of 18 by 19%, both mostly too small. The energies are unchecked. A second, harder search of 55 random layers found a packing over 0.1 eV lower for 3 of them, by up to 0.3 eV (16%). It moved their changes of work function, which depend strongly on the packing, by about 0.14 eV (12%) on average, and by up to 1.6 eV. Finer k-points moved 16 layers' energies by at most 0.02 eV (0.3% on average). The layer is a perfect crystal with at most three molecules in its cell, on a flat face. So small a cell can space the heads unevenly, which overstates a layer's crowding. A real layer has disordered chains, domains and pinholes, and may rebuild the face, as thiolates do on Cu, Ag and Au by binding adatoms. The search started from the stated form of the head, with acidic protons free to move, so another form may be lower. No barrier to forming the layer, or to its falling apart, was calculated. The energies leave out the entropy that a gas loses on binding, and any solvent, so they don't by themselves say which density forms. ", "face": {"name": "bare α-Al₂O₃(0001)", "made": "The slab was cut from the bulk crystal, with 4 Al–O₃–Al layers, of which the lowest is held. Its back is bare and relaxed. It keeps the lattice constants of r²SCAN+rVV10, and was relaxed again in each layer's own cell."}, "molecule": {"formula": "C₅H₁₀O₂", "smiles": "OC(=O)CCCC", "R": "butyl"}, "equation": "R–COOH → RCOO* + H*", "notation": "* marks what is on the face, and a negative energy is downhill from the clean face and the gas. The H* is on one of the face's anions. A tilt is from the face's normal, and the thickness runs from the clean face's highest atom to each molecule's highest, both other than H, and is averaged over the cell's molecules. The change of work function is that of the vacuum level over the face, against that under the slab. It leaves out band bending.", "layers": [{"molecules_per_nm²": 5.11, "area_per_molecule_Å²": 19.6, "molecules_in_the_cell": 1, "k_points": "4×4", "energy_of_the_equation_per_molecule_eV": {"rev-vdW-DF2": -2.44, "r²SCAN+rVV10": -2.56, "optB88-vdW": -2.71, "BEEF-vdW": -2.17}, "energy_per_area_in_rev-vdW-DF2_eV_per_nm²": -12.4, "change_of_work_function_eV": {"rev-vdW-DF2": -0.37, "r²SCAN+rVV10": -0.29, "optB88-vdW": -0.35, "BEEF-vdW": -0.24}, "tilt_of_each_tail_degrees": [31], "thickness_Å": 7.4, "gauche_bonds_within_the_cell's_tails": 0, "each_molecule's_bonds_to_the_face_Å": ["O–Al 1.78"], "packings_relaxed_with_the_potential": 206, "DFT's_other_packings_above_it_eV_per_molecule": [0.01, 0.12]}, {"molecules_per_nm²": 3.41, "area_per_molecule_Å²": 29.3, "molecules_in_the_cell": 2, "k_points": "2×4", "energy_of_the_equation_per_molecule_eV": {"rev-vdW-DF2": -2.59, "r²SCAN+rVV10": -2.66, "optB88-vdW": -2.86, "BEEF-vdW": -2.45}, "energy_per_area_in_rev-vdW-DF2_eV_per_nm²": -8.8, "change_of_work_function_eV": {"rev-vdW-DF2": -0.7, "r²SCAN+rVV10": -0.67, "optB88-vdW": -0.7, "BEEF-vdW": -0.64}, "tilt_of_each_tail_degrees": [63, 61], "thickness_Å": 5.6, "gauche_bonds_within_the_cell's_tails": 0, "each_molecule's_bonds_to_the_face_Å": ["O–Al 1.86, O–Al 1.86", "O–Al 1.80"], "packings_relaxed_with_the_potential": 460, "DFT's_other_packings_above_it_eV_per_molecule": [0.08, 0.09, 0.1]}, {"molecules_per_nm²": 2.56, "area_per_molecule_Å²": 39.1, "molecules_in_the_cell": 1, "k_points": "2×4", "energy_of_the_equation_per_molecule_eV": {"rev-vdW-DF2": -2.64, "r²SCAN+rVV10": -2.82, "optB88-vdW": -2.91, "BEEF-vdW": -2.23}, "energy_per_area_in_rev-vdW-DF2_eV_per_nm²": -6.8, "change_of_work_function_eV": {"rev-vdW-DF2": -0.99, "r²SCAN+rVV10": -0.97, "optB88-vdW": -0.99, "BEEF-vdW": -0.91}, "tilt_of_each_tail_degrees": [113], "thickness_Å": 4.1, "gauche_bonds_within_the_cell's_tails": 0, "each_molecule's_bonds_to_the_face_Å": ["O–Al 1.80"], "packings_relaxed_with_the_potential": 216, "DFT's_other_packings_above_it_eV_per_molecule": [0.05, 0.21]}], "between_the_densities": {"molecules_per_nm²_with_the_lowest_energy_per_molecule": {"rev-vdW-DF2": 2.56, "r²SCAN+rVV10": 2.56, "optB88-vdW": 2.56, "BEEF-vdW": 3.41}, "one_density_is_within_0.05_eV_of_the_lowest_in_every_method": false, "energy_of_each_added_molecule_eV": {"from 2.56 to 3.41 per nm²": {"rev-vdW-DF2": -2.4, "r²SCAN+rVV10": -2.2, "optB88-vdW": -2.7, "BEEF-vdW": -3.1}, "from 3.41 to 5.11 per nm²": {"rev-vdW-DF2": -2.1, "r²SCAN+rVV10": -2.4, "optB88-vdW": -2.4, "BEEF-vdW": -1.6}}, "note": "An added molecule's energy is a small difference between two layers, which magnifies their errors several times."}, "structure_of_one_layer": {"molecules_per_nm²": 5.11, "cell_Å": [[4.491, -1.556, 0.0], [-0.898, 4.668, 0.0], [0.0, 0.0, 36.0]], "atoms_Å": ["Al 0.00 0.00 1.00 held", "O 2.92 -0.97 1.14 held", "O 3.87 1.45 1.14 held", "O 1.30 1.07 1.14 held", "Al 0.90 2.59 2.00 held", "Al 2.70 0.52 2.30", "O 0.62 4.05 3.31", "O -0.21 1.62 3.29", "O 2.30 2.11 3.30", "Al -0.00 0.00 4.18", "Al 0.91 2.59 4.64", "O -0.62 3.19 5.49", "O 1.09 0.96 5.52", "O 2.23 3.60 5.51", "Al 2.67 0.51 6.45", "Al 0.04 -0.07 6.79", "O 2.50 1.96 7.64", "O 1.58 -0.50 7.60", "O 4.16 -0.07 7.84", "Al 1.03 2.60 8.28", "O 2.09 4.68 10.16", "C 1.31 3.84 10.65", "O 1.00 2.72 10.06", "C 0.62 4.07 11.97", "C 1.28 5.09 12.89", "C 0.56 5.20 14.23", "C 1.23 6.17 15.21", "H 0.50 3.09 12.47", "H -0.41 4.40 11.71", "H 2.34 4.80 13.06", "H 1.32 6.07 12.38", "H -0.49 5.52 14.05", "H 0.49 4.20 14.70", "H 0.67 6.24 16.16", "H 2.26 5.85 15.44", "H 1.29 7.19 14.78", "H 3.61 -0.13 8.72"]}, "run_times": ["rev-vdW-DF2 relaxation of a molecule in VASP, with the learned potential PET-MAD-S choosing the steps, 2 runs (17 atoms): 191 to 204 s each on 32 vCPUs (AMD EPYC).", "single points of a molecule in VASP, in rev-vdW-DF2, optB88-vdW, BEEF-vdW (17 atoms): 233 s on 32 vCPUs (AMD EPYC).", "single points of a molecule in VASP, in r²SCAN+rVV10 (17 atoms): 247 s on 32 vCPUs (Intel Xeon).", "search over packings with the learned potential PET-MAD-S and D3, 12 runs (31 to 57 atoms): 130 to 598 s each on 16 vCPUs (AMD EPYC, Intel Xeon).", "rev-vdW-DF2 relaxation in VASP, with the learned potential PET-MAD-S choosing the steps, 7 runs (20 to 40 atoms): 385 to 906 s each on 16 vCPUs (AMD EPYC, Intel Xeon).", "single points in VASP, in rev-vdW-DF2, optB88-vdW, BEEF-vdW, 3 runs (20 to 40 atoms): 457 to 807 s each on 16 vCPUs (AMD EPYC).", "single points in VASP, in r²SCAN+rVV10, 6 runs (20 to 94 atoms): 359 to 1,268 s each on 32 vCPUs (AMD EPYC, Intel Xeon).", "single points in VASP, in rev-vdW-DF2, with spin (37 atoms): 347 s on 16 vCPUs (AMD EPYC).", "search over packings with the learned potential PET-MAD-S and D3, 6 runs (82 to 94 atoms): 668 to 1,200 s each on 32 vCPUs (AMD EPYC, Intel Xeon).", "rev-vdW-DF2 relaxation in VASP, with the learned potential PET-MAD-S choosing the steps, 10 runs (57 to 94 atoms): 428 to 1,305 s each on 32 vCPUs (AMD EPYC, Intel Xeon).", "single points in VASP, in rev-vdW-DF2, optB88-vdW, BEEF-vdW, 3 runs (57 to 94 atoms): 560 to 1,073 s each on 32 vCPUs (AMD EPYC).", "single points in VASP, in rev-vdW-DF2, with spin, 2 runs (57 to 94 atoms): 274 to 681 s each on 32 vCPUs (Intel Xeon)."]}